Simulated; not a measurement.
{"property": "segregation of a dopant, solute or vacancy to a planar fault", "host": "W", "host_structure": "bcc", "fault": "top of the slip by 1/2[1 1 -1] on (1 1 2)", "guest": "Mn on a site of W", "series": ["Guests on sites of W at the top of the slip by 1/2[1 1 -1] on (1 1 2) in bcc W"], "definition": "A segregation energy is that of the cell with the guest at a site, less that with it at the reference, 11.1 Å from the fault's middle. A negative one means that the fault binds the guest. The crystal has slipped by 0.43 of the vector, where its energy is highest, so a negative one lowers the barrier to slip.", "method": "r²SCAN, with plane waves and PAW, in a fixed periodic cell of 102 sites, in which the faults lie 22 Å apart and the guest 9.0 Å from its images. The learned potential PET-MAD, which knows no charge, relaxed 15 starts, with the guest or its neighbours pushed off each site. r²SCAN relaxed every atom, from each ideal site, keeping each start's symmetry, with each atomic plane's centre held sideways. The plane waves faded out smoothly about a cutoff of 480 eV, with Gaussian smearing of 0.2 eV, and energies are taken to zero width. It was relaxed on 4×4×1 k-points, and its energy is on 7×7×2. The DFT code's search for lower electronic states ran on each final structure, on the coarser mesh, and included magnetic ones. PBEsol and RPBE repeated the main sites as single points on r²SCAN's structures, at 360 and 360 eV. The structures were scaled by 0.995 for PBEsol and 1.009 for RPBE, which brings the pure host to that functional's own volume. There is no spin–orbit coupling, and no vibration or temperature. Neighbours are listed out to 3.35 Å, or to 1.22 times the nearest one's distance if that is more.", "known_errors": "These segregation energies haven't been checked against measurements. Wider or longer cells, or denser k-meshes, moved the energies of ten substitutional solutes in nonmagnetic elemental metals by 0.005 eV (5%) on average, and at most by 0.02. Larger cells weren't tried in compounds. A search with three times the starts and no symmetry changed one of 13 cases drawn at random, none of them an interstitial, by over 0.01 eV. That was Ni in TiN, by 0.06, which can leave its site in several directions. A metal's expansion is an estimate, corrected by the finer mesh's stress and a guessed stiffness, and can differ by 0.05 Å from its relaxed structure's.", "doubts": ["Some of these results are doubtful; see the notes after them."], "segregation_energy_on_the_site_nearest_the_fault's_middle_eV": {"r2SCAN": -0.531, "PBEsol": -0.496, "RPBE": -0.475}, "agreement": "The methods agree on the sign. They span 0.056, or 11% of their mean size.", "sites": [{"height_ang": -0.75, "segregation_energy_eV": {"r2SCAN": -0.531, "PBEsol": -0.496, "RPBE": -0.475}, "r2SCAN": {"without_the_guest": {"neighbours_ang": "2 W at 2.713, 5 W at 2.743, 1 W at 2.869, 3 W at 3.168", "bader_charge_e": -0.03}, "neighbours_ang": "1 W at 2.675, 2 W at 2.698, 2 W at 2.716, 1 W at 2.759, 1 W at 2.786, 1 W at 2.869, 2 W at 3.106, 1 W at 3.110", "move_off_the_site_ang": 0.06, "bader_charge_e": 0.28, "moment_muB": 3.2, "segregation_on_the_coarser_mesh_eV": -0.556}}, {"height_ang": -2.04, "segregation_energy_eV": {"r2SCAN": -0.271, "PBEsol": -0.235, "RPBE": -0.235}, "r2SCAN": {"without_the_guest": {"neighbours_ang": "1 W at 2.736, 4 W at 2.743, 2 W at 2.747, 1 W at 2.869, 1 W at 3.162, 4 W at 3.169", "bader_charge_e": 0.03}, "neighbours_ang": "5 W at 2.746, 2 W at 2.750, 1 W at 2.823, 2 W at 3.131, 1 W at 3.141, 2 W at 3.155", "move_off_the_site_ang": 0.01, "bader_charge_e": 0.34, "moment_muB": 3.12, "segregation_on_the_coarser_mesh_eV": -0.299}}, {"height_ang": -3.34, "segregation_energy_eV": {"r2SCAN": 0.047}, "r2SCAN": {"without_the_guest": {"neighbours_ang": "1 W at 2.732, 2 W at 2.738, 5 W at 2.745, 1 W at 3.158, 2 W at 3.163, 3 W at 3.170", "bader_charge_e": 0.01}, "neighbours_ang": "3 W at 2.732, 2 W at 2.739, 2 W at 2.744, 1 W at 2.750, 1 W at 3.128, 1 W at 3.136, 3 W at 3.144, 1 W at 3.148", "move_off_the_site_ang": 0.01, "bader_charge_e": 0.35, "moment_muB": 3.02, "segregation_on_the_coarser_mesh_eV": 0.029}}, {"height_ang": -9.8, "segregation_energy_eV": {"r2SCAN": 0.009}, "r2SCAN": {"without_the_guest": {"neighbours_ang": "8 W at 2.744, 6 W at 3.169", "bader_charge_e": 0.0}, "neighbours_ang": "5 W at 2.743, 3 W at 2.746, 5 W at 3.145, 1 W at 3.148", "move_off_the_site_ang": 0.0, "bader_charge_e": 0.36, "moment_muB": 3.11, "segregation_on_the_coarser_mesh_eV": 0.005}}, {"height_ang": -11.09, "role": "the reference", "stands_at_eV": 0.0, "r2SCAN": {"without_the_guest": {"neighbours_ang": "8 W at 2.744, 6 W at 3.169", "bader_charge_e": 0.0}, "neighbours_ang": "8 W at 2.744, 6 W at 3.146", "move_off_the_site_ang": 0.0, "bader_charge_e": 0.36, "moment_muB": 3.11}}], "relaxation_volume_at_the_reference_from_the_cell's_pressure_r2SCAN_ang3": -2.2, "clean_fault_r2SCAN": {"energy_mJ_per_m2": 2019, "expansion_along_the_normal_ang": 0.19, "volume_for_each_site_ang3": 16.05}, "perfect_crystal_r2SCAN": {"space_group": "Im-3m (229)", "unstrained_cell_to_which_the_indices_refer": {"a_ang": 3.169, "b_ang": 3.169, "c_ang": 3.169, "alpha": 90.0, "beta": 90.0, "gamma": 90.0}, "bulk_modulus_at_fixed_shape_and_sites_GPa": 319}, "structures_r2SCAN": {"about": "The atoms are those nearest the guest, in Å from it, with z along the fault's normal.", "cell_ang": [[0.0, -8.963, 0.0], [8.233, 4.482, 0.0], [0.65, -2.241, 22.181]], "at_a_height_of_-0.75_ang": ["Mn 0.000 0.000 0.000", "W 0.899 -0.001 -2.520", "W -0.291 2.208 1.522", "W -0.290 -2.210 1.521", "W -0.921 2.245 -1.219", "W -0.922 -2.247 -1.219", "W 2.758 -0.002 0.052", "W -2.785 -0.002 0.055", "W 0.634 -0.002 2.798", "W 1.804 2.217 -1.212", "W 1.802 -2.220 -1.213", "W -1.831 -0.002 -2.514", "W -2.112 -0.001 2.859", "W 2.464 2.256 1.567", "W 2.467 -2.260 1.566", "W -3.008 -2.232 1.555", "W -3.010 2.229 1.555", "W 3.375 -0.002 2.830", "W -0.013 2.240 -3.804", "W -0.013 -2.244 -3.805", "W 3.645 -0.002 -2.528", "W -3.664 2.236 -1.233", "W -3.664 -2.240 -1.234", "W 0.005 -4.484 0.053", "W -1.190 2.238 4.135", "W -1.190 -2.241 4.135", "W 1.548 2.237 4.138", "W 1.549 -2.240 4.137"], "at_the_reference": ["Mn 0.000 0.000 0.000", "W 0.913 0.000 -2.585", "W -0.913 0.000 2.585", "W 2.745 0.000 0.000", "W 0.912 2.244 1.292", "W -0.912 -2.244 -1.292", "W -2.745 0.000 0.000", "W 0.912 -2.244 1.292", "W -0.912 2.244 -1.292", "W 1.817 0.000 2.564", "W -1.817 0.000 -2.564", "W 1.820 -2.224 -1.282", "W -1.820 2.224 1.282", "W 1.820 2.224 -1.282", "W -1.820 -2.224 1.282", "W 3.652 -2.240 1.293", "W -3.652 2.240 -1.293", "W 3.652 2.240 1.293", "W -3.652 -2.240 -1.293", "W 0.000 -2.241 -3.875", "W 0.000 2.241 3.875", "W 0.000 2.241 -3.875", "W 0.000 -2.241 3.875", "W -3.658 0.000 2.582", "W 3.658 0.000 -2.582", "W 0.000 4.482 0.000"]}, "notes_on_the_results": {"doubts": ["In PBEsol the largest moments at the main sites are 1.99, 1.99 and 2.03 μB, unlike r²SCAN's, so its energies are of another magnetic state."]}, "run_times": ["r²SCAN relaxation of the perfect crystal, in the DFT code (1 atoms): 11 s on 8 vCPUs (AMD EPYC).", "r²SCAN single points of the perfect crystal, in the DFT code (17 atoms): 306 s on 8 vCPUs (AMD EPYC).", "r²SCAN relaxations and single points along a slip, in the DFT code, 2 runs (17 atoms): 165 to 1,400 s each on 16 vCPUs (AMD EPYC).", "a search of a guest's sites and forms on the learned potential PET-MAD (102 atoms): 31 s on 16 vCPUs (Intel Xeon).", "r²SCAN runs of the wide cell without a guest, in the DFT code, 2 runs (102 atoms): 191 to 457 s each on 16 vCPUs (AMD EPYC, Intel Xeon).", "r²SCAN relaxation and single point of a guest at one site, in the DFT code, 4 runs (102 atoms): 1,347 to 1,786 s each on 32 vCPUs (AMD EPYC 9755, Intel Xeon).", "r²SCAN relaxation and single point of a guest at one site, in the DFT code (102 atoms): 2,158 s on 16 vCPUs (Intel Xeon).", "PBEsol search for the perfect crystal's volume, in the DFT code (1 atoms): 5 s on 8 vCPUs (AMD EPYC).", "PBEsol single points on r²SCAN's structures, in the DFT code (102 atoms): 1,316 s on 16 vCPUs (AMD EPYC 9755).", "PBEsol single points on r²SCAN's structures, in the DFT code, 2 runs (102 atoms): 27 to 28 s each on one H100.", "RPBE search for the perfect crystal's volume, in the DFT code (1 atoms): 5 s on 8 vCPUs (AMD EPYC).", "RPBE single points on r²SCAN's structures, in the DFT code (102 atoms): 1,033 s on 16 vCPUs (Intel Xeon 6975P-C).", "RPBE single points on r²SCAN's structures, in the DFT code, 2 runs (102 atoms): 27 s each on one H100."]}